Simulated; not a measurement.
{"material": "Cmcm TaB(010) on P4mm PbTiO₃(100)", "family": "metals on semiconductors and insulators", "design": {"substrate": "PbTiO3", "film": "TaB", "fit": 1}, "method": "One abrupt interface between two stoichiometric slabs in vacuum, at 0 K, with the film strained to the substrate. Each crystal was relaxed beforehand in r²SCAN+rVV10 in VASP. The learned potential PET-MAD ranked its faces and endings, and with D3 chose the arrangement, and but for a ferromagnet set the film's thinning and inner displacements and each slab's far face, which DFT holds as they are. r²SCAN+rVV10 in our DFT code (PAW, 480 eV, dipole correction) relaxed up to 6 Å on each side of the interface, and the same atoms of each slab alone, for up to three pairs of endings. The values are those of the pair with the highest work of separation less what its two cuts cost in the potential. Band edges are those of the unstrained bulk crystals in HSE06, plus any spin–orbit shift from r²SCAN in VASP, lined up by the atoms' potentials in each slab's middle, and followed to the interface along any field there.", "check_against_measurements": {"summary": "The barriers were compared with published measurements on 249 pairs, whatever face was measured and with a pair's two barriers related by its measured gap, and were 0.45 eV off for electrons and 0.53 for holes (root mean square), with the largest misses on wide gaps. Their differences between two substrates under one metal beat predicting none, though for electrons only narrowly without the gaps of over 5 eV, but those between two metals on one substrate didn't: they were 0.44 eV off against 0.38, though 70% of those measured at 0.2 eV or more had the right sign. The works were compared with those of 62 pairs, mostly from liquid drops on ceramics or glass and then raised by 28% (the median by which the solid metals' calculated surface energies exceed their liquids' measured surface tensions), and were 0.76 J/m² too high on average, most of all on nitrides, SiC and diamond, and their differences were worse than predicting none (1.04 against 0.54 J/m²). The dipole is unchecked. Where two metals' barriers were calculated to differ by 0.65 eV or more, the measured difference was typically a third of that, so a ranking of metals is the calculation's, and may not hold in real contacts. The 25 electron barriers that were calculated at 0.6 eV or less, with 1.5 eV or more for holes, were 0.5 eV too low on average. About a fifth of the library was added after this comparison: most of its magnets, ordered alloys and semimetals, every crystal of over 24 atoms, and those with Pr, Nd or a noble gas. Eleven electron barriers with those metals, seven of them Cr's, were then 0.77 eV off, or 0.43 without Cr on BN, which was 2.2 eV too low. Three more were stopped unfinished.", "properties": {"electron barrier": {"bar": "missed, with an error in a change of substrate of 0.63 eV, against a bar of 0.40 and 1.31 for predicting no change", "least_change_taken_as_resolved": "0.65 eV"}, "hole barrier": {"bar": "missed, with an error in a change of substrate of 0.80 eV, against a bar of 0.40 and 1.71 for predicting no change", "least_change_taken_as_resolved": "0.8 eV"}}, "failed": {"a barrier's change between two metals on one substrate": "an error of 0.44 eV, against a bar of 0.40 and 0.38 for predicting no change", "work of separation": "an error in a change of 1.04 J/m², against a bar of 0.45 and 0.54 for predicting no change"}}, "warnings": ["Nothing tests whether the two crystals would react, or whether this interface could be grown. Other faces, endings or oxygen contents can give very different values."], "caution": "Some of these results are doubtful; see the notes after them.", "substrate": {"formula": "PbTiO3", "space_group": "P4mm", "lattice_lengths_A": [3.895, 3.895, 4.133], "face": "(100)", "cells_in_the_ending": 1, "outer_planes_before_relaxing": "TiO₂, PbO at 1.9 Å", "hse06_gap_eV": 2.86, "spin_orbit_coupling_included": true, "bare_ionisation_energy_eV": 6.14, "bare_electron_affinity_eV": 3.28}, "film": {"formula": "TaB", "space_group": "Cmcm", "lattice_lengths_A": [3.273, 8.664, 3.15], "face": "(010)", "cells_in_the_ending": 1, "outer_planes_before_relaxing": "Ta, B at 0.7 Å, B at 1.8 Å, Ta at 2.5 Å", "bare_work_function_eV": 4.53}, "fit": "8 cells of TaB(010) on 5 of PbTiO₃(100), with [10-1] along [02-1], in 80.5 Å² and 221 atoms; the film is strained by +0.6% and −3.0% in the plane and +0.8% along its normal", "values": {"electron_barrier_eV": 0.31, "hole_barrier_eV": 2.55, "work_of_separation_J_per_m2": 3.33, "shortest_distance_across_A": 2.0, "interface_dipole_eV": 0.94}, "standard_errors": {"electron_barrier_eV": 0.2, "hole_barrier_eV": 0.2}, "definitions": {"electron_barrier_eV": "The substrate's conduction edge less the Fermi level.", "hole_barrier_eV": "The Fermi level less the substrate's valence edge.", "work_of_separation_J_per_m2": "The energy to part the interface into two relaxed slabs, with the film still strained.", "shortest_distance_across_A": "The shortest distance between an atom of the substrate and one of the film.", "interface_dipole_eV": "How far joining raises the film's levels against the substrate's, from where a common vacuum level puts them.", "standard_errors": "Rough allowances for tied endings, a field in a slab or charge in r²SCAN's bands. They aren't statistical, and leave out the method's own error."}, "search": ["the learned potential PET-MAD, with D3's dispersion, relaxed 32 placings of 4 pairs of endings, and has a work of separation of 3.13 J/m² for this one", "PbTiO₃ ends, before relaxing and in one cell of its face, in TiO₂, PbO at 1.9 Å", "TaB ends, before relaxing and in one cell of its face, in Ta, B at 0.7 Å, B at 1.8 Å, Ta at 2.5 Å"], "other_endings": ["in the same DFT with PbTiO₃ ending in PbO, TiO₂ at 1.9 Å, which ranks 1.39 J/m² behind: electron barrier 0.24 eV, hole barrier 2.62 eV, dipole +2.02 eV and work of separation 1.95 J/m²", "in the same DFT with TaB ending in B, Ta at 0.7 Å, Ta at 2.5 Å, which ranks 1.94 J/m² behind: electron barrier 0.96 eV, hole barrier 1.90 eV, dipole +0.66 eV and work of separation 1.44 J/m²"], "bonding": "shortest distance across 2.00 Å (Ta–O, the film's atom first); contacts within 1.17 times their covalent radii and 0.7 Å of both atoms' shortest: Ta–O 14.9 per nm² at 2.00–2.26 Å, Ta–Ti 7.5 per nm² at 2.65–2.87 Å, B–Ti 1.2 per nm² at 2.78 Å", "structure": {"cell_A": [[-7.791, 4.133, 0.0], [-3.895, -8.266, 0.0], [0.0, 0.0, 44.8]], "symbols": "Pb O Ti O O Pb O Ti O O Pb O Ti O O Pb O Ti O O Pb O Ti O O Pb O Ti O O Pb O Ti O O Pb O Ti O O Pb O Ti O O Pb O Ti O O Pb O Ti O O Pb O Ti O O Pb O Ti O O Pb O Ti O O Pb O Ti O O Pb O Ti O O Pb O Ti O O Pb O Ti O O Pb O Ti O O Pb O Ti O O Pb O Ti O O Pb O Ti O O Pb O Ti O O Pb O Ti O O Pb O Ti O O Ta B B Ta Ta B B Ta Ta B B Ta Ta B B Ta Ta B B Ta Ta B B Ta Ta B B Ta Ta B B Ta Ta B B Ta Ta B B Ta Ta B B Ta Ta B B Ta Ta B B Ta Ta B B Ta Ta B B Ta Ta B B Ta Ta B B Ta Ta B B Ta Ta B B Ta Ta B B Ta Ta B B Ta Ta B B Ta Ta B B Ta Ta B B Ta", "substrate_atoms": 125, "positions_from_the_learned_potential_A": [[-7.78, -4.31, 6.98], [-5.85, -1.55, 6.97], [-5.84, -1.92, 8.82], [-5.85, -3.69, 8.83], [-7.79, -1.55, 8.85], [-7.78, -4.15, 10.85], [-5.85, -1.57, 10.82], [-5.84, -1.9, 12.76], [-5.84, -3.69, 12.76], [-7.79, -1.59, 12.76], [-7.79, -4.12, 14.7], [-5.84, -1.59, 14.7], [-5.84, -1.9, 16.65], [-5.84, -3.69, 16.65], [-7.79, -1.59, 16.65], [-7.79, -4.12, 18.6], [-5.84, -1.59, 18.6], [-5.78, -1.77, 20.56], [-5.77, -3.61, 20.59], [-7.81, -1.58, 20.53], [-7.65, -3.87, 22.2], [-6.0, -1.55, 22.55], [-5.97, -1.5, 24.58], [-5.7, -3.45, 24.97], [-7.85, -2.1, 24.92], [-7.78, -0.17, 6.98], [-5.85, 2.58, 6.97], [-5.84, 2.21, 8.82], [-5.85, 0.44, 8.83], [-7.79, 2.58, 8.85], [-7.78, -0.01, 10.85], [-5.85, 2.56, 10.82], [-5.84, 2.23, 12.76], [-5.84, 0.44, 12.76], [-7.79, 2.54, 12.76], [-7.79, 0.02, 14.7], [-5.84, 2.54, 14.7], [-5.84, 2.23, 16.65], [-5.84, 0.44, 16.65], [-7.79, 2.54, 16.65], [-7.79, 0.02, 18.6], [-5.84, 2.54, 18.6], [-5.86, 2.26, 20.56], [-5.85, 0.45, 20.57], [-7.8, 2.49, 20.57], [-7.76, 0.1, 22.28], [-5.92, 2.51, 22.54], [-5.29, 2.45, 24.39], [-5.53, 0.48, 24.52], [-0.86, -1.34, 24.82], [-3.89, -4.31, 6.98], [-1.95, -1.55, 6.97], [-1.94, -1.92, 8.82], [-1.95, -3.69, 8.83], [-3.9, -1.55, 8.85], [-3.89, -4.15, 10.85], [-1.95, -1.57, 10.82], [-1.95, -1.9, 12.76], [-1.95, -3.69, 12.76], [-3.9, -1.59, 12.76], [-3.9, -4.12, 14.7], [-1.95, -1.59, 14.7], [-1.95, -1.9, 16.65], [-1.95, -3.69, 16.65], [-3.9, -1.59, 16.65], [-3.9, -4.12, 18.6], [-1.95, -1.59, 18.6], [-1.93, -1.88, 20.52], [-1.97, -3.69, 20.57], [-3.89, -1.59, 20.58], [-3.88, -4.1, 22.18], [-2.0, -1.7, 22.5], [-2.2, -2.53, 24.34], [-9.18, -0.07, 24.51], [-3.98, -1.83, 24.48], [-3.89, -0.17, 6.98], [-5.85, -5.68, 6.97], [-5.84, -6.05, 8.82], [-1.95, 0.44, 8.83], [-7.79, -5.69, 8.85], [-3.89, -0.01, 10.85], [-5.85, -5.71, 10.82], [-5.84, -6.04, 12.76], [-1.95, 0.44, 12.76], [-7.79, -5.72, 12.76], [-3.9, 0.02, 14.7], [-5.84, -5.72, 14.7], [-5.84, -6.04, 16.65], [-1.95, 0.44, 16.65], [-7.79, -5.72, 16.65], [-3.9, 0.02, 18.6], [-5.84, -5.72, 18.6], [-5.86, -6.07, 20.55], [-1.96, 0.43, 20.61], [-7.78, -5.71, 20.59], [-3.7, 0.04, 22.71], [-5.79, -5.55, 22.48], [-5.66, -5.38, 24.52], [-2.48, 1.14, 24.69], [-7.64, -4.83, 24.49], [-7.78, 3.96, 6.98], [-9.74, -1.55, 6.97], [-9.73, -1.92, 8.82], [-9.74, -3.69, 8.83], [-3.9, -5.69, 8.85], [-7.78, 4.12, 10.85], [-9.74, -1.57, 10.82], [-9.74, -1.9, 12.76], [-9.74, -3.69, 12.76], [-3.9, -5.72, 12.76], [-3.9, -8.25, 14.7], [-9.74, -1.59, 14.7], [-9.74, -1.9, 16.65], [-9.74, -3.69, 16.65], [-3.9, -5.72, 16.65], [-3.9, -8.25, 18.6], [-9.74, -1.59, 18.6], [-9.74, -1.96, 20.51], [-9.73, -3.74, 20.5], [-3.89, -5.71, 20.54], [-0.11, -0.13, 22.82], [-9.72, -1.76, 22.47], [-9.72, -2.11, 24.39], [-10.14, -4.05, 24.57], [-3.76, -5.71, 24.55], [-5.96, -3.17, 37.83], [-4.98, -1.1, 37.03], [-6.45, -1.62, 36.08], [-5.47, 0.45, 35.3], [-6.44, -1.62, 33.49], [-5.47, 0.45, 32.74], [-5.96, -3.17, 31.71], [-4.99, -1.11, 30.96], [-5.97, -3.17, 29.1], [-4.98, -1.11, 28.35], [-6.42, -1.61, 27.35], [-5.49, 0.48, 26.6], [-9.86, -1.1, 37.83], [-8.88, 0.96, 37.03], [-2.55, -3.68, 36.08], [-1.58, -1.62, 35.3], [-2.55, -3.68, 33.49], [-1.58, -1.62, 32.74], [-9.85, -1.1, 31.71], [-8.88, 0.96, 30.97], [-9.84, -1.11, 29.12], [-8.87, 0.95, 28.4], [-2.54, -3.69, 27.41], [-1.52, -1.58, 26.72], [-3.04, -2.13, 37.83], [-2.06, -0.07, 37.03], [-3.52, -0.58, 36.08], [-6.44, -6.78, 35.3], [-3.52, -0.58, 33.49], [-6.44, -6.78, 32.74], [-3.04, -2.13, 31.71], [-2.07, -0.07, 30.97], [-3.04, -2.15, 29.16], [-2.07, -0.06, 28.47], [-3.52, -0.58, 27.44], [-6.45, -6.85, 26.64], [-4.01, 0.97, 37.83], [-6.93, -5.24, 37.03], [-8.39, -5.75, 36.08], [-7.42, -3.68, 35.3], [-8.39, -5.75, 33.49], [-7.42, -3.68, 32.74], [-4.01, 0.97, 31.71], [-6.94, -5.23, 30.97], [-4.03, 0.97, 29.16], [-6.95, -5.24, 28.36], [-8.39, -5.74, 27.38], [-7.38, -3.74, 26.38], [-6.93, -0.07, 37.83], [-5.96, 2.0, 37.03], [-7.42, 1.48, 36.08], [-10.34, -4.72, 35.3], [-7.42, 1.48, 33.49], [-10.34, -4.72, 32.74], [-6.93, -0.07, 31.71], [-5.96, 2.0, 30.96], [-6.94, -0.09, 29.11], [-5.96, 2.01, 28.38], [-7.41, 1.47, 27.43], [-10.37, -4.68, 26.57], [-7.91, 3.03, 37.83], [-10.83, -3.17, 37.03], [-4.5, -7.82, 36.08], [-3.52, -5.75, 35.3], [-4.5, -7.82, 33.49], [-3.52, -5.75, 32.74], [-7.91, 3.03, 31.71], [-10.82, -3.16, 30.96], [-7.9, 3.04, 29.17], [-10.82, -3.15, 28.4], [-4.5, -7.78, 27.46], [-3.56, -5.75, 26.64], [-4.99, -6.27, 37.83], [-4.01, -4.2, 37.03], [-5.47, -4.72, 36.08], [-4.5, -2.65, 35.3], [-5.47, -4.72, 33.49], [-4.5, -2.65, 32.74], [-4.98, -6.27, 31.71], [-4.01, -4.2, 30.96], [-4.99, -6.25, 29.16], [-4.01, -4.19, 28.37], [-5.49, -4.74, 27.41], [-4.41, -2.62, 26.5], [-8.88, -4.2, 37.83], [-7.91, -2.14, 37.03], [-9.37, -2.65, 36.08], [-8.39, -0.58, 35.3], [-9.37, -2.65, 33.49], [-8.39, -0.58, 32.74], [-8.88, -4.2, 31.71], [-7.9, -2.14, 30.96], [-8.87, -4.19, 29.11], [-7.9, -2.15, 28.25], [-9.37, -2.66, 27.37], [-8.44, -0.59, 26.47]], "relaxed_positions_A": [[-7.78, -4.31, 6.98], [-5.85, -1.55, 6.97], [-5.84, -1.92, 8.82], [-5.85, -3.69, 8.83], [-7.79, -1.55, 8.85], [-7.78, -4.15, 10.85], [-5.85, -1.57, 10.82], [-5.84, -1.9, 12.76], [-5.84, -3.69, 12.76], [-7.79, -1.59, 12.76], [-7.79, -4.12, 14.7], [-5.84, -1.59, 14.7], [-5.84, -1.9, 16.65], [-5.84, -3.69, 16.65], [-7.79, -1.59, 16.65], [-7.79, -4.12, 18.6], [-5.84, -1.59, 18.6], [-5.79, -1.8, 20.58], [-5.79, -3.62, 20.58], [-7.8, -1.59, 20.54], [-7.7, -3.87, 22.22], [-5.96, -1.56, 22.54], [-6.03, -1.48, 24.62], [-5.72, -3.44, 25.01], [-7.89, -2.08, 24.92], [-7.78, -0.17, 6.98], [-5.85, 2.58, 6.97], [-5.84, 2.21, 8.82], [-5.85, 0.44, 8.83], [-7.79, 2.58, 8.85], [-7.78, -0.01, 10.85], [-5.85, 2.56, 10.82], [-5.84, 2.23, 12.76], [-5.84, 0.44, 12.76], [-7.79, 2.54, 12.76], [-7.79, 0.02, 14.7], [-5.84, 2.54, 14.7], [-5.84, 2.23, 16.65], [-5.84, 0.44, 16.65], [-7.79, 2.54, 16.65], [-7.79, 0.02, 18.6], [-5.84, 2.54, 18.6], [-5.84, 2.25, 20.59], [-5.85, 0.44, 20.55], [-7.79, 2.52, 20.57], [-7.75, 0.09, 22.31], [-5.88, 2.49, 22.53], [-5.26, 2.44, 24.44], [-5.57, 0.48, 24.51], [-0.81, -1.31, 24.87], [-3.89, -4.31, 6.98], [-1.95, -1.55, 6.97], [-1.94, -1.92, 8.82], [-1.95, -3.69, 8.83], [-3.9, -1.55, 8.85], [-3.89, -4.15, 10.85], [-1.95, -1.57, 10.82], [-1.95, -1.9, 12.76], [-1.95, -3.69, 12.76], [-3.9, -1.59, 12.76], [-3.9, -4.12, 14.7], [-1.95, -1.59, 14.7], [-1.95, -1.9, 16.65], [-1.95, -3.69, 16.65], [-3.9, -1.59, 16.65], [-3.9, -4.12, 18.6], [-1.95, -1.59, 18.6], [-1.93, -1.88, 20.53], [-1.95, -3.69, 20.57], [-3.88, -1.59, 20.58], [-3.87, -4.12, 22.23], [-1.94, -1.7, 22.52], [-2.2, -2.49, 24.32], [-9.2, -0.02, 24.51], [-3.97, -1.86, 24.47], [-3.89, -0.17, 6.98], [-5.85, -5.68, 6.97], [-5.84, -6.05, 8.82], [-1.95, 0.44, 8.83], [-7.79, -5.69, 8.85], [-3.89, -0.01, 10.85], [-5.85, -5.71, 10.82], [-5.84, -6.04, 12.76], [-1.95, 0.44, 12.76], [-7.79, -5.72, 12.76], [-3.9, 0.02, 14.7], [-5.84, -5.72, 14.7], [-5.84, -6.04, 16.65], [-1.95, 0.44, 16.65], [-7.79, -5.72, 16.65], [-3.9, 0.02, 18.6], [-5.84, -5.72, 18.6], [-5.86, -6.06, 20.56], [-1.95, 0.43, 20.61], [-7.78, -5.7, 20.57], [-3.79, -0.0, 22.72], [-5.81, -5.55, 22.49], [-5.71, -5.4, 24.5], [-2.58, 1.15, 24.67], [-7.65, -4.76, 24.51], [-7.78, 3.96, 6.98], [-9.74, -1.55, 6.97], [-9.73, -1.92, 8.82], [-9.74, -3.69, 8.83], [-3.9, -5.69, 8.85], [-7.78, 4.12, 10.85], [-9.74, -1.57, 10.82], [-9.74, -1.9, 12.76], [-9.74, -3.69, 12.76], [-3.9, -5.72, 12.76], [-3.9, -8.25, 14.7], [-9.74, -1.59, 14.7], [-9.74, -1.9, 16.65], [-9.74, -3.69, 16.65], [-3.9, -5.72, 16.65], [-3.9, -8.25, 18.6], [-9.74, -1.59, 18.6], [-9.74, -1.95, 20.55], [-9.74, -3.74, 20.51], [-3.9, -5.71, 20.53], [-0.07, -0.14, 22.72], [-9.75, -1.75, 22.48], [-9.76, -2.13, 24.44], [-10.11, -4.05, 24.53], [-3.8, -5.66, 24.54], [-6.01, -3.15, 37.87], [-5.04, -1.08, 37.07], [-6.5, -1.6, 36.12], [-5.52, 0.47, 35.34], [-6.49, -1.59, 33.53], [-5.52, 0.47, 32.78], [-6.01, -3.14, 31.75], [-5.04, -1.08, 30.99], [-6.02, -3.15, 29.13], [-5.03, -1.09, 28.36], [-6.48, -1.59, 27.36], [-5.56, 0.49, 26.59], [-9.91, -1.08, 37.87], [-8.93, 0.99, 37.07], [-2.6, -3.66, 36.12], [-1.63, -1.6, 35.34], [-2.6, -3.66, 33.53], [-1.63, -1.59, 32.78], [-9.9, -1.08, 31.75], [-8.93, 0.99, 31.0], [-9.89, -1.09, 29.13], [-8.93, 0.98, 28.4], [-2.59, -3.66, 27.39], [-1.56, -1.54, 26.72], [-3.09, -2.11, 37.87], [-2.11, -0.05, 37.07], [-3.57, -0.56, 36.12], [-6.49, -6.76, 35.34], [-3.57, -0.56, 33.53], [-6.49, -6.76, 32.78], [-3.09, -2.11, 31.75], [-2.11, -0.05, 31.01], [-3.08, -2.13, 29.18], [-2.12, -0.02, 28.47], [-3.57, -0.56, 27.44], [-6.49, -6.8, 26.66], [-4.06, 0.99, 37.87], [-6.98, -5.21, 37.07], [-8.44, -5.73, 36.12], [-7.47, -3.66, 35.34], [-8.44, -5.73, 33.53], [-7.47, -3.66, 32.78], [-4.06, 0.99, 31.75], [-6.99, -5.21, 31.0], [-4.08, 1.01, 29.18], [-7.0, -5.22, 28.38], [-8.46, -5.71, 27.35], [-7.42, -3.73, 26.4], [-6.98, -0.05, 37.87], [-6.01, 2.02, 37.07], [-7.47, 1.5, 36.12], [-10.39, -4.7, 35.34], [-7.47, 1.5, 33.53], [-10.39, -4.69, 32.78], [-6.98, -0.05, 31.75], [-6.01, 2.02, 31.0], [-6.99, -0.07, 29.14], [-6.01, 2.03, 28.36], [-7.46, 1.49, 27.43], [-10.43, -4.63, 26.53], [-7.96, 3.05, 37.87], [-10.88, -3.15, 37.07], [-4.55, -7.8, 36.12], [-3.57, -5.73, 35.34], [-4.55, -7.79, 33.53], [-3.57, -5.73, 32.78], [-7.96, 3.05, 31.75], [-10.87, -3.14, 31.0], [-7.95, 3.05, 29.18], [-10.87, -3.14, 28.39], [-4.55, -7.75, 27.46], [-3.62, -5.73, 26.62], [-5.04, -6.25, 37.87], [-4.06, -4.18, 37.07], [-5.52, -4.7, 36.12], [-4.55, -2.63, 35.34], [-5.52, -4.69, 33.53], [-4.55, -2.63, 32.78], [-5.03, -6.24, 31.75], [-4.06, -4.17, 31.0], [-5.03, -6.22, 29.19], [-4.06, -4.17, 28.38], [-5.54, -4.71, 27.43], [-4.47, -2.58, 26.52], [-8.93, -4.18, 37.87], [-7.96, -2.11, 37.07], [-9.42, -2.63, 36.12], [-8.44, -0.56, 35.34], [-9.42, -2.63, 33.53], [-8.44, -0.56, 32.78], [-8.93, -4.18, 31.75], [-7.95, -2.11, 31.0], [-8.92, -4.17, 29.14], [-7.94, -2.13, 28.27], [-9.41, -2.64, 27.36], [-8.48, -0.57, 26.49]], "largest_force_eV_per_A": 0.078}, "notes_on_the_results": {"known_limit": "The crystals have begun to react or mix, which the values include, where atoms have lost at least half of their shortest bonds to their own crystal and are bonded to the other: 1 O of PbTiO₃ (from Ti to Ta). Against measurements of liquid metals on crystals with a gap, this method's works of separation did worse than predicting no change. They are those of ideal, clean faces, and can be many times the measured ones, above all on diamond, SiC and nitrides. Where a line on other endings gives only their values, their warnings weren't printed. Such an ending may have a field, charge in its bands, next to no gap or rearranged atoms, as about half of those in a test of junctions did.", "warnings": ["The Fermi level has reached r²SCAN's own conduction band, whose carriers hold it back, so the barriers are less sure. The edges are read just behind the relaxed atoms."]}, "run_times": ["structure search with the learned potential PET-MAD and D3 (221 atoms): 497 s on 16 vCPUs (Intel Xeon).", "r²SCAN+rVV10 potentials and edges of a bulk crystal in our DFT code (5 atoms): 4 s on 16 vCPUs (AMD EPYC).", "HSE06 band edges of a bulk crystal in our DFT code (5 atoms): 10 s on 16 vCPUs (AMD EPYC).", "r²SCAN+rVV10 relaxation of a slab in our DFT code, 7 runs (96 to 221 atoms): 61 to 1,040 s each on 16 vCPUs (AMD EPYC, Intel Xeon).", "r²SCAN+rVV10 single point of a slab in our DFT code, 3 runs (221 atoms): 224 to 359 s each on 60 vCPUs (AMD EPYC).", "r²SCAN+rVV10 single point of a slab in our DFT code, 4 runs (96 to 125 atoms): 46 to 176 s each on 16 vCPUs (AMD EPYC, Intel Xeon)."]}